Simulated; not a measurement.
{"material": "Fm-3m CaF₂(110) on P31c Si₃N₄(10-10)", "family": "junctions of semiconductors and insulators", "design": {"substrate": "Si3N4 P31c", "film": "CaF2", "fit": 1}, "method": "One abrupt interface between two stoichiometric slabs in vacuum, at 0 K, with the film strained to the substrate. Indices are on the axes of each space group's standard setting. Each crystal was relaxed beforehand in r²SCAN+rVV10 in VASP. The learned potential PET-MAD ranked its faces and endings, and with D3 chose the arrangement, and but for magnetic metals and some other magnets set the film's thinning and inner displacements and each slab's far face, which DFT holds as they are. r²SCAN+rVV10 in our DFT code (PAW, 480 eV, dipole correction) relaxed up to 6 Å on each side of the interface, and the same atoms of each slab alone, for up to three pairs of endings. The values are those of the pair with the highest work of separation less the cost of its two cuts, which is the potential's less what the bare slabs gain in DFT. Band edges are those of the unstrained bulk crystals in HSE06, plus any spin–orbit shift from r²SCAN in VASP, lined up by the atoms' potentials in each slab's middle, and followed to the interface along any field there.", "check_against_measurements": {"summary": "The valence offsets were compared with published measurements on 103 pairs, whatever face was measured, and the conduction offsets on 40, many of them derived from measured gaps. They were 0.91 and 0.93 eV off (root mean square). Half of the valence offsets were within 0.38 eV, but 19 missed by over 1 eV, and the worst by 3.9 eV. Sorted afterwards, those with a face that is said to be made neutral by a partly filled plane, or with a warning of a field, did no better than predicting no change, and those with a gap of over 6 eV were about 1.2 eV off. The work and the dipole are unchecked. About a fifth of the library was added after this comparison: most of its magnets, ordered alloys and semimetals, every crystal of over 24 atoms, and those with Pr, Nd or a noble gas.", "properties": {"valence offset": {"bar": "missed, with a mean error in a change of 0.92 eV, against a bar of 0.35 and 1.76 for predicting no change", "least_change_taken_as_resolved": "0.95 eV"}, "conduction offset": {"bar": "missed, with a mean error in a change of 0.70 eV, against a bar of 0.35 and 1.42 for predicting no change", "least_change_taken_as_resolved": "0.95 eV"}}}, "known_limit": "Our DFT code often warns that a k-mesh, which is shifted off Γ, lacks the crystal's symmetry. For 107 bulk crystals with that warning, the HSE06 gaps were within 0.1 eV of VASP's. Its effect on the slabs is untested.", "warnings": ["Only those faces of Si₃N₄ that have small cells were tried, so it may have one of lower energy.", "Nothing tests how far the two crystals would react in time, or whether this interface could be grown. Other faces, endings or oxygen contents can give very different values."], "caution": "Some of these results are doubtful; see the notes after them.", "substrate": {"formula": "Si3N4", "space_group": "P31c", "lattice_lengths_A": [7.744, 7.744, 5.614], "face": "(10-10)", "cells_in_the_ending": 1, "outer_planes_before_relaxing": "Si, SiN at 0.7 Å, N₄ at 1.2 Å, Si at 1.7 Å (the cut goes through a plane of Si₂, and leaves it partly filled, with Si)", "on_the_relaxed_bare_face": "each element's outermost atom lies at a depth of 0.0 Å for Si and 0.1 Å for N", "hse06_gap_eV": 6.14, "r2scan_rvv10_gap_without_spin_orbit_coupling_eV": 5.31, "spin_orbit_coupling_included": false, "bare_ionisation_energy_eV": 6.66, "bare_electron_affinity_eV": 0.52}, "film": {"formula": "CaF2", "space_group": "Fm-3m", "lattice_lengths_A": [5.427, 5.427, 5.427], "face": "(110)", "cells_in_the_ending": 1, "outer_planes_before_relaxing": "CaF₂, CaF₂ at 1.9 Å", "on_the_relaxed_bare_face": "each element's outermost atom lies at a depth of 0.0 Å for F and 0.2 Å for Ca", "note": "The lattice lengths are the unstrained crystal's, and the bare levels the strained film's.", "hse06_gap_eV": 9.49, "r2scan_rvv10_gap_without_spin_orbit_coupling_eV": 7.94, "spin_orbit_coupling_included": false, "bare_ionisation_energy_eV": 8.84, "bare_electron_affinity_eV": -0.65}, "fit": "2 cells of CaF₂(110) on 1 of Si₃N₄(10-10), with [001] along [0001], in 43.5 Å² and 144 atoms; the film is strained by +3.4% and +0.9% in the plane and −1.8% along its normal", "values": {"valence_offset_eV": -3.47, "conduction_offset_eV": -0.12, "work_of_separation_J_per_m2": 1.74, "shortest_distance_across_A": 1.62, "interface_dipole_eV": -1.29, "alignment": "between types I and II, as the two conduction edges are nearly level"}, "standard_errors": {}, "definitions": {"valence_offset_eV": "The film's valence edge less the substrate's.", "conduction_offset_eV": "The film's conduction edge less the substrate's.", "work_of_separation_J_per_m2": "The energy to part the interface into two relaxed slabs, with the film still strained.", "shortest_distance_across_A": "The shortest distance between an atom of the substrate and one of the film.", "interface_dipole_eV": "How far joining raises the film's levels against the substrate's, from where a common vacuum level puts them."}, "search": ["the learned potential PET-MAD, with D3's dispersion, relaxed 32 placings of 2 pairs of endings, and has a work of separation of 1.90 J/m² for this one", "Si₃N₄ ends, before relaxing and in one cell of its face, in Si, SiN at 0.7 Å, N₄ at 1.2 Å, Si at 1.7 Å (the cut goes through a plane of Si₂, and leaves it partly filled, with Si)", "CaF₂ ends, before relaxing and in one cell of its face, in CaF₂, CaF₂ at 1.9 Å"], "other_endings": ["in the same DFT with Si₃N₄ ending in N₂, Si₂N at 0.5 Å, Si at 1.1 Å, Si at 1.7 Å (the cut goes through a plane of N₄, and leaves it partly filled, with N₂), which ranks 0.65 J/m² behind: valence offset −2.63 eV, conduction offset +0.72 eV, dipole −2.22 eV and work of separation 1.32 J/m², with a bare ionisation energy of 8.43 eV for Si₃N₄ and F–Si nearest across (its joined cell's furthest atom, of F, moved 2.57 Å; less sure, for a rearranged joined cell, a rearranged bare slab and the start of a reaction or of mixing)"], "bonding": "shortest distance across 1.62 Å (F–Si, the film's atom first); contacts within 1.17 times their covalent radii and 0.7 Å of both atoms' shortest: F–Si 2.3 per nm² at 1.62 Å, Ca–N 4.6 per nm² at 2.36–2.65 Å", "structure": {"cell_A": [[5.614, 0.0, 0.0], [0.0, 7.744, 0.0], [0.0, 0.0, 51.2]], "symbols": "Si Si N N N N N Si Si Si Si N N N N N N Si Si Si Si N N N N N Si Si Si Si N N N N N Si Si Si Si N N N N N N Si Si Si Si N N N N N Si Si Si Si N N N N N Si Si Si Si N N N N N N Si Si Si Si N N N N N Si Si Ca F F Ca F F Ca F F Ca F F Ca F F Ca F F Ca F F Ca F F Ca F F Ca F F Ca F F Ca F F Ca F F Ca F F Ca F F Ca F F Ca F F Ca F F Ca F F Ca F F", "substrate_atoms": 84, "positions_from_the_learned_potential_A": [[5.57, 0.75, 6.6], [2.64, 2.34, 7.23], [1.6, 1.05, 6.75], [4.28, 1.63, 7.08], [2.19, 3.83, 6.88], [0.08, 6.88, 7.1], [2.95, 6.31, 7.45], [1.68, 7.31, 7.71], [4.45, 6.42, 8.22], [4.41, 1.58, 8.9], [2.66, 4.72, 8.2], [4.35, 4.86, 8.89], [2.89, 2.3, 9.05], [1.59, 7.73, 9.38], [4.46, 7.7, 9.39], [0.17, 2.43, 9.38], [1.47, 4.97, 9.51], [5.58, 4.11, 9.82], [1.6, 1.61, 9.91], [1.62, 6.41, 10.46], [4.44, 7.4, 11.06], [0.22, 6.51, 11.48], [3.02, 6.5, 11.46], [5.3, 3.87, 11.55], [1.53, 1.69, 11.63], [4.34, 1.16, 11.93], [5.61, 2.3, 12.2], [5.61, 5.22, 12.59], [2.81, 1.35, 12.75], [2.81, 6.17, 13.14], [1.53, 5.03, 13.41], [4.34, 5.56, 13.71], [2.49, 7.74, 13.79], [0.22, 2.66, 13.89], [3.02, 2.63, 13.91], [1.64, 3.56, 14.33], [4.45, 2.56, 14.9], [4.45, 5.5, 15.45], [2.81, 0.22, 15.48], [4.34, 1.03, 15.72], [3.02, 6.32, 16.0], [1.64, 3.87, 16.03], [4.45, 3.87, 16.03], [0.22, 6.32, 16.05], [1.53, 1.03, 16.33], [5.61, 0.22, 16.57], [1.64, 5.5, 16.6], [1.64, 2.56, 17.15], [4.45, 3.56, 17.72], [0.22, 2.63, 18.14], [3.02, 2.66, 18.16], [5.3, 0.0, 18.26], [1.53, 5.56, 18.34], [4.34, 5.03, 18.64], [5.61, 6.17, 18.91], [5.61, 1.35, 19.3], [2.81, 5.22, 19.46], [2.81, 2.3, 19.85], [1.53, 1.16, 20.12], [4.36, 1.73, 20.42], [2.5, 3.88, 20.52], [0.21, 6.51, 20.59], [3.03, 6.51, 20.57], [1.64, 7.4, 20.99], [4.43, 6.42, 21.6], [4.43, 1.64, 22.15], [2.78, 4.11, 22.24], [4.29, 4.97, 22.55], [2.99, 2.44, 22.66], [1.64, 7.71, 22.65], [4.39, 0.01, 22.66], [0.1, 2.33, 23.02], [1.55, 4.88, 23.17], [5.5, 4.7, 23.84], [1.63, 1.58, 23.2], [1.64, 6.46, 23.86], [4.44, 7.33, 24.34], [0.11, 6.31, 24.59], [2.88, 6.9, 24.96], [5.12, 3.8, 25.22], [1.52, 1.6, 24.94], [4.43, 1.02, 25.35], [5.51, 2.26, 24.84], [2.75, 0.74, 25.67], [2.32, 2.33, 44.4], [3.62, 0.39, 44.59], [1.01, 0.39, 44.6], [5.12, 0.39, 42.78], [0.89, 2.33, 42.67], [3.74, 2.33, 42.67], [2.32, 2.33, 40.78], [3.71, 0.39, 40.82], [0.93, 0.39, 40.82], [5.12, 0.4, 38.92], [0.9, 2.33, 38.92], [3.73, 2.33, 38.92], [2.32, 2.33, 37.04], [3.71, 0.4, 37.04], [0.93, 0.39, 37.04], [5.12, 0.4, 35.16], [0.9, 2.33, 35.15], [3.73, 2.33, 35.16], [2.32, 2.33, 33.27], [3.71, 0.4, 33.27], [0.93, 0.39, 33.27], [5.13, 0.39, 31.44], [0.85, 2.34, 31.37], [3.67, 2.38, 31.39], [2.23, 2.33, 29.54], [3.84, 0.55, 29.51], [1.04, 0.35, 29.6], [5.3, 0.27, 27.8], [0.45, 2.36, 27.77], [2.61, 0.88, 27.26], [2.32, 6.2, 44.4], [3.62, 4.26, 44.59], [1.01, 4.26, 44.6], [5.12, 4.26, 42.78], [0.89, 6.2, 42.67], [3.74, 6.2, 42.67], [2.32, 6.2, 40.78], [3.71, 4.27, 40.82], [0.93, 4.27, 40.82], [5.12, 4.27, 38.92], [0.9, 6.2, 38.92], [3.73, 6.2, 38.92], [2.32, 6.2, 37.04], [3.71, 4.27, 37.04], [0.93, 4.27, 37.04], [5.12, 4.27, 35.16], [0.9, 6.2, 35.15], [3.73, 6.2, 35.16], [2.32, 6.2, 33.27], [3.71, 4.27, 33.27], [0.93, 4.27, 33.27], [5.14, 4.26, 31.38], [0.92, 6.19, 31.39], [3.76, 6.16, 31.28], [2.41, 6.18, 29.42], [3.75, 4.03, 29.2], [1.0, 4.32, 29.5], [5.31, 4.49, 27.51], [1.06, 6.27, 27.58], [3.96, 6.26, 27.75]], "relaxed_positions_A": [[5.57, 0.75, 6.6], [2.64, 2.34, 7.23], [1.6, 1.05, 6.75], [4.28, 1.63, 7.08], [2.19, 3.83, 6.88], [0.08, 6.88, 7.1], [2.95, 6.31, 7.45], [1.68, 7.31, 7.71], [4.45, 6.42, 8.22], [4.41, 1.58, 8.9], [2.66, 4.72, 8.2], [4.35, 4.86, 8.89], [2.89, 2.3, 9.05], [1.59, 7.73, 9.38], [4.46, 7.7, 9.39], [0.17, 2.43, 9.38], [1.47, 4.97, 9.51], [5.58, 4.11, 9.82], [1.6, 1.61, 9.91], [1.62, 6.41, 10.46], [4.44, 7.4, 11.06], [0.22, 6.51, 11.48], [3.02, 6.5, 11.46], [5.3, 3.87, 11.55], [1.53, 1.69, 11.63], [4.34, 1.16, 11.93], [5.61, 2.3, 12.2], [5.61, 5.22, 12.59], [2.81, 1.35, 12.75], [2.81, 6.17, 13.14], [1.53, 5.03, 13.41], [4.34, 5.56, 13.71], [2.49, 7.74, 13.79], [0.22, 2.66, 13.89], [3.02, 2.63, 13.91], [1.64, 3.56, 14.33], [4.45, 2.56, 14.9], [4.45, 5.5, 15.45], [2.81, 0.22, 15.48], [4.34, 1.03, 15.72], [3.02, 6.32, 16.0], [1.64, 3.87, 16.03], [4.45, 3.87, 16.03], [0.22, 6.32, 16.05], [1.53, 1.03, 16.33], [5.61, 0.22, 16.57], [1.64, 5.5, 16.6], [1.64, 2.56, 17.15], [4.45, 3.56, 17.72], [0.22, 2.63, 18.14], [3.02, 2.66, 18.16], [5.3, 0.0, 18.26], [1.53, 5.56, 18.34], [4.34, 5.03, 18.64], [5.61, 6.17, 18.91], [5.61, 1.35, 19.3], [2.81, 5.22, 19.46], [2.81, 2.3, 19.85], [1.53, 1.16, 20.12], [4.36, 1.72, 20.43], [2.51, 3.88, 20.53], [0.21, 6.5, 20.59], [3.03, 6.51, 20.58], [1.63, 7.4, 21.0], [4.42, 6.42, 21.6], [4.42, 1.64, 22.15], [2.78, 4.11, 22.25], [4.27, 4.98, 22.58], [2.99, 2.45, 22.68], [1.64, 7.71, 22.67], [4.39, 0.01, 22.68], [0.1, 2.33, 23.03], [1.55, 4.88, 23.19], [5.49, 4.71, 23.85], [1.64, 1.58, 23.2], [1.64, 6.46, 23.87], [4.44, 7.33, 24.35], [0.11, 6.31, 24.62], [2.88, 6.91, 24.98], [5.11, 3.81, 25.23], [1.52, 1.6, 24.96], [4.44, 1.03, 25.37], [5.51, 2.27, 24.83], [2.75, 0.74, 25.68], [2.34, 2.34, 44.35], [3.65, 0.41, 44.54], [1.04, 0.4, 44.55], [5.15, 0.41, 42.73], [0.92, 2.34, 42.62], [3.76, 2.34, 42.62], [2.34, 2.35, 40.73], [3.74, 0.41, 40.77], [0.95, 0.41, 40.77], [5.15, 0.41, 38.88], [0.93, 2.34, 38.87], [3.76, 2.34, 38.88], [2.34, 2.34, 36.99], [3.73, 0.41, 36.99], [0.95, 0.41, 36.99], [5.15, 0.41, 35.11], [0.93, 2.34, 35.1], [3.76, 2.34, 35.11], [2.34, 2.34, 33.22], [3.73, 0.41, 33.22], [0.95, 0.41, 33.22], [5.16, 0.4, 31.37], [0.89, 2.35, 31.34], [3.7, 2.38, 31.37], [2.26, 2.34, 29.49], [3.89, 0.58, 29.47], [1.08, 0.36, 29.58], [5.36, 0.28, 27.74], [0.46, 2.39, 27.83], [2.59, 0.87, 27.28], [2.34, 6.21, 44.35], [3.65, 4.28, 44.54], [1.04, 4.28, 44.55], [5.15, 4.28, 42.73], [0.92, 6.21, 42.62], [3.76, 6.21, 42.62], [2.34, 6.22, 40.73], [3.74, 4.28, 40.77], [0.95, 4.28, 40.77], [5.15, 4.28, 38.88], [0.93, 6.22, 38.87], [3.76, 6.22, 38.88], [2.34, 6.22, 36.99], [3.73, 4.28, 36.99], [0.95, 4.28, 36.99], [5.15, 4.28, 35.11], [0.93, 6.22, 35.1], [3.76, 6.22, 35.11], [2.34, 6.22, 33.22], [3.73, 4.28, 33.22], [0.95, 4.28, 33.22], [5.16, 4.27, 31.3], [0.93, 6.2, 31.37], [3.78, 6.18, 31.27], [2.45, 6.21, 29.39], [3.81, 4.05, 29.24], [1.06, 4.34, 29.49], [5.35, 4.5, 27.47], [1.1, 6.27, 27.59], [4.02, 6.27, 27.78]], "largest_force_eV_per_A": 0.053}, "notes_on_the_results": {"warnings": ["Alone, the slab of Si₃N₄ has states deep in its gap, as a face that isn't fully reconstructed does. Its bare levels, the dipole and the work may therefore be far from a real surface's, and so may the line-up where the crystals hardly bond.", "The joined cell has rearranged, moving an atom of F in CaF₂ by 1.9 Å, and another search could end elsewhere."]}, "run_times": ["structure search with the learned potential PET-MAD and D3 (144 atoms): 457 s on 16 vCPUs (Intel Xeon).", "r²SCAN+rVV10 potentials and edges of a bulk crystal in our DFT code, 2 runs (3 to 28 atoms): 8 to 9 s each on 16 vCPUs (AMD EPYC, Intel Xeon).", "HSE06 band edges of a bulk crystal in our DFT code, 2 runs (3 to 28 atoms): 5 to 12 s each on 16 vCPUs (AMD EPYC, Intel Xeon).", "r²SCAN+rVV10 relaxation of a slab in our DFT code, 5 runs (60 to 144 atoms): 36 to 597 s each on 16 vCPUs (AMD EPYC).", "r²SCAN+rVV10 single point of a slab in our DFT code, 5 runs (60 to 144 atoms): 31 to 119 s each on 16 vCPUs (AMD EPYC)."]}